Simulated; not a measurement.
{"formula": "MoO3", "space_group": "Pnma", "property": "Bader charges", "method": {"name": "r²SCAN, with Bader's analysis of the density", "program": "our DFT code", "known_error": "In our tests on over 100 crystals, our DFT code's and VASP's mean charges of an element differed by 0.01 e in the median, and by about 0.3 e at most, in perchlorates, where our DFT code's match a calculation with all the electrons."}, "notes": ["Sites are numbered by element in the order of the structure's list, and are given only where an element's atoms differ by 0.05 e or more.", "A Bader charge is not an oxidation state: in a salt it's usually smaller, and in an alloy it also counts how the atoms share the space.", "Our own script averages the atoms' charges, and gives any maximum of the density on a bond between two like atoms of a non-metal or metalloid to those atoms.", "The remaining notes are on the crystal's structure and ground state.", "A crystal with this formula and space group has been made, but this one began from another, predicted structure, and needn't have the same arrangement of atoms.", "The gap in r²SCAN is typically 20 to 30% too narrow, by our tests."], "structure": {"cell": {"a": 7.186, "b": 5.565, "c": 5.523}, "sites": [["Mo", "4c", 0.2592, 0.25, 0.167], ["O", "4c", 0.4968, 0.25, 0.3115], ["O", "8d", 0.2151, 0.5078, 0.4743]], "relaxed_in": "r²SCAN", "starting_structure": "a guess, made by putting other elements into another crystal's structure, and relaxing or resizing it with learned potentials"}, "values": {"mean_charges_e": {"Mo": 2.87, "O": -0.96}, "charges_of_unlike_sites_e": {"O1": -1.03, "O2": -0.92}, "mean_basin_volumes_Å3": {"Mo": 9.1, "O": 14.9}}, "ground_state": {"method": "r²SCAN", "program": "our DFT code", "energy_above_hull_meV_per_atom": 0, "magnetic_order": "none"}, "notes_on_the_results": {"notes": ["The basins leave out 2% of the cell, where the density is under 0.001 electrons per bohr³."]}, "run_times": {"this_property": ["Our DFT code, r²SCAN single point with Bader charges (16 atoms, 200 k-points): 21 s on 4 vCPUs (AMD EPYC)."]}}